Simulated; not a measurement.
{"material": "amorphous Ge₃₀Sb₁₉Si₉Se₄₂", "family": "chalcogenide glasses", "design": {"Ge": 30, "As": 0, "Sb": 19, "Si": 9, "Ga": 0, "chalcogens": {"Se": 100}}, "nominal_atomic_percent": {"Ge": 30, "Sb": 19, "Si": 9, "Se": 42.0}, "method": "One small cell of this glass, which a learned potential quenched from the melt. r²SCAN-D3 in the DFT code relaxed the atoms without spin, in a cell whose volume the potential had set, and HSE06 was run on the result. A gap lies between a cell's highest filled and lowest empty levels at Γ. The gap without tail states leaves about four orbitals per hundred atoms out of each band. The formation energy is from the elements' crystals, with no correction. The quench is many orders of magnitude faster than any real melt's, and the glass has no hydrogen or pores, so a deposited film may be denser or lighter. This composition may crystallise or unmix when it is really melted. In tests r²SCAN-D3 lowered the potential's resting cells by 20 to 75 meV/atom, so the potential's structures are approximate.", "check_against_measurements": "None of these values has been checked against measurements.", "atoms_in_the_cell": {"Ge": 25, "Sb": 16, "Se": 35, "Si": 8}, "shows_crystalline_order": false, "formation_energy_ev_per_atom": -0.093, "r2scan_gap_ev": 0.582, "r2scan_gap_without_tail_states_ev": 1.183, "hse06_gap_ev": 0.826, "hse06_gap_without_tail_states_ev": 1.521, "relaxation": {"converged": true, "steps": 14, "energy_change_ev": -2.316, "largest_force_left_ev_per_angstrom": 0.039}, "structure_from_the_learned_potential": {"cubic_cell_side_angstrom": 13.466, "positions_angstrom": {"Ge": [[12.198, 11.125, 10.09], [7.913, 9.581, 10.626], [9.149, 3.031, 3.748], [2.209, 5.451, 11.849], [11.741, 8.957, 4.127], [10.861, 6.201, 7.74], [5.915, 6.839, 12.274], [1.047, 5.257, 0.863], [7.139, 10.407, 0.963], [8.861, 11.46, 4.979], [7.838, 6.154, 10.601], [1.857, 9.041, 2.15], [10.857, 12.919, 2.325], [7.703, 13.463, 4.174], [0.367, 12.713, 9.263], [9.976, 4.999, 9.792], [12.942, 2.71, 3.274], [4.143, 5.486, 8.91], [1.013, 11.993, 6.975], [2.783, 6.607, 1.977], [10.376, 6.8, 3.766], [4.872, 5.824, 0.812], [2.29, 3.119, 1.021], [4.801, 13.464, 6.416], [1.461, 1.608, 4.297]], "Sb": [[3.759, 10.608, 9.474], [6.887, 2.373, 9.464], [3.754, 2.768, 3.435], [11.772, 4.351, 11.669], [0.612, 12.52, 4.352], [6.932, 5.093, 6.845], [10.286, 4.434, 0.699], [10.904, 1.498, 10.812], [8.744, 6.777, 1.564], [12.372, 5.239, 2.543], [1.028, 1.262, 12.965], [5.598, 6.524, 4.637], [7.089, 13.447, 7.828], [9.861, 12.31, 9.7], [6.746, 4.934, 2.536], [4.091, 2.572, 6.455]], "Se": [[6.06, 9.249, 12.394], [1.567, 2.055, 6.653], [9.403, 7.815, 11.473], [7.692, 1.977, 5.504], [1.83, 4.285, 9.65], [8.98, 11.566, 12.138], [2.359, 9.284, 13.184], [0.518, 9.585, 7.011], [12.106, 1.502, 1.359], [10.563, 8.597, 7.731], [13.396, 7.478, 10.114], [12.948, 1.452, 9.212], [13.006, 5.512, 6.89], [3.185, 5.36, 4.128], [2.8, 7.038, 7.566], [7.213, 10.065, 6.022], [12.868, 8.793, 1.952], [5.31, 12.828, 3.982], [8.727, 0.83, 2.18], [3.595, 9.932, 5.531], [6.966, 7.139, 8.528], [3.882, 7.09, 10.906], [9.484, 5.576, 5.758], [10.643, 12.224, 6.418], [11.394, 2.168, 5.106], [7.457, 1.512, 11.883], [3.096, 0.876, 11.253], [9.8, 10.282, 3.124], [1.764, 12.7, 0.952], [5.487, 9.27, 2.628], [4.048, 3.895, 12.911], [12.539, 10.902, 12.458], [9.489, 2.741, 8.879], [5.703, 12.344, 0.268], [5.99, 12.053, 9.91]], "Si": [[12.55, 9.141, 8.731], [6.989, 12.754, 11.944], [2.226, 12.331, 10.742], [5.552, 10.527, 4.515], [1.34, 11.261, 12.695], [0.961, 6.141, 8.544], [3.388, 11.649, 7.086], [11.613, 13.371, 4.685]]}}, "structure_relaxed_by_dft": {"cubic_cell_side_angstrom": 13.466, "positions_angstrom": {"Ge": [[12.11, 11.089, 10.074], [7.881, 9.658, 10.55], [9.267, 3.111, 3.665], [2.589, 5.421, 11.856], [11.88, 9.268, 4.104], [10.762, 6.125, 7.766], [6.01, 6.736, 12.158], [0.956, 5.549, 0.39], [7.136, 10.281, 0.83], [8.895, 11.427, 4.888], [8.019, 6.398, 10.583], [1.843, 9.229, 2.074], [10.912, 13.067, 2.017], [7.766, 0.072, 4.208], [0.252, 12.725, 9.233], [9.995, 5.033, 9.995], [12.877, 2.922, 3.496], [4.173, 4.524, 8.647], [1.028, 12.113, 6.978], [2.742, 6.687, 1.759], [10.685, 6.937, 4.016], [4.981, 5.813, 0.802], [2.134, 3.303, 0.87], [4.87, 0.116, 6.53], [1.345, 1.677, 4.362]], "Sb": [[3.663, 10.593, 9.437], [6.94, 2.466, 9.386], [3.56, 2.651, 3.157], [11.717, 4.394, 11.944], [0.567, 12.523, 4.322], [6.436, 5.086, 7.173], [10.356, 4.494, 1.132], [10.862, 1.404, 10.938], [8.908, 6.869, 1.893], [12.601, 5.493, 2.663], [1.095, 1.248, 12.906], [5.401, 6.386, 4.726], [7.253, 0.072, 7.74], [9.787, 12.241, 9.582], [6.814, 4.992, 2.634], [4.089, 2.626, 6.307]], "Se": [[5.946, 9.131, 12.32], [1.59, 2.168, 6.694], [9.542, 8.031, 11.427], [7.638, 1.98, 5.586], [1.367, 4.074, 10.189], [8.851, 11.671, 12.019], [2.145, 9.183, 13.045], [1.045, 9.654, 7.572], [12.315, 1.683, 1.502], [10.84, 8.523, 7.628], [13.439, 7.356, 10.163], [12.837, 1.464, 9.259], [12.819, 5.08, 7.16], [3.069, 5.264, 3.85], [2.722, 6.206, 7.502], [7.221, 10.187, 6.048], [12.821, 8.635, 1.928], [5.384, 12.88, 4.091], [8.678, 0.997, 2.214], [3.647, 10.009, 5.536], [7.119, 7.308, 8.538], [4.212, 6.667, 10.542], [9.506, 5.671, 5.72], [10.655, 12.198, 6.269], [11.265, 2.113, 5.129], [7.33, 1.567, 11.815], [3.187, 0.779, 11.284], [9.724, 10.323, 3.03], [1.685, 12.619, 0.952], [5.46, 9.421, 2.561], [4.229, 3.775, 13.026], [12.414, 11.11, 12.436], [9.551, 2.776, 8.971], [5.657, 12.286, 0.205], [5.888, 12.197, 9.815]], "Si": [[12.679, 9.076, 8.853], [6.827, 12.814, 11.857], [2.127, 12.33, 10.69], [5.572, 10.554, 4.486], [1.256, 11.231, 12.646], [0.868, 5.762, 8.724], [3.401, 11.747, 7.092], [11.551, 13.352, 4.425]]}}, "run_times": ["a learned potential's quench at 0.5 K/ps in LAMMPS, 4 melts to a run, 4 runs (400 atoms): 5,969 to 9,394 s each on 4 vCPUs (AMD EPYC).", "a learned potential's quench of 6 small cells in LAMMPS (81 atoms): 335 s on 4 vCPUs (AMD EPYC).", "r²SCAN-D3 relaxation, 6 runs (78 to 84 atoms): 112 to 411 s each on 16 vCPUs (AMD EPYC, Intel Xeon).", "r²SCAN-D3 single point, 6 runs (78 to 84 atoms): 11 to 18 s each on 16 vCPUs (AMD EPYC).", "HSE06 single point, 6 runs (78 to 84 atoms): 24 to 44 s each on 16 vCPUs (AMD EPYC)."]}